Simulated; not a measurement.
{"formula": "GdY3Ag4", "space_group": "P4/mmm", "property": "orbital make-up of the electronic states", "method": {"name": "r²SCAN, with Löwdin's projections of the states", "program": "our DFT code", "known_error": "In our tests on 61 crystals, our DFT code and VASP agreed within 0.05 eV on a centre and 1 point on a share nine times in ten, but another choice of orbitals often changes a share by 10 to 60% of itself, and typically moves a centre by 0.1 eV, or by 0.3 for an early metal's d and 0.7 for a metal's p."}, "notes": ["Our DFT code projects the states on free atoms' orbitals, made orthogonal by Löwdin's method, and our own script averages over energy, so counts and shares are approximate.", "A shell's centre is the mean energy of the middle 80% of its filled states, over all its element's atoms, and its marks are the means around their 10% and 90% points. Its count includes its share of the bonds, so a formally empty shell has one too.", "r²SCAN puts Gd's filled 4f states about 3 eV too high, and its empty ones too low.", "Energies are from the Fermi level, and states are counted down to −12 eV, or −17 for Gd 5d and Y 4d. A shell may have gaps between its marks, so its centre is a mean and needn't be a level. Weight in a distant band can pull a mark far out, and the centre too.", "Densities of states are of both spins, and are converged to about 5%, except beside narrow peaks and in dips. Those at the Fermi level are averaged over about 0.1 eV, so beside a steep edge they take in its tail.", "The rest of the states lies in shells that aren't named, such as most elements' outer s, or in no orbital, as between the atoms. Most metals' empty p shells aren't projected on, so their neighbours' counts and shares take in part of that weight.", "The d shells of Gd and Y are wide enough to take in part of the neighbours' states, so their weight in the filled states and at the Fermi level can be too high.", "These states are calculated without spin–orbit coupling, which would split Gd 4f.", "The remaining notes are on the crystal's structure and ground state.", "r²SCAN can choose the wrong magnetic order in a metal."], "structure": {"cell": {"a": 3.638, "c": 14.496}, "sites": [["Gd", "1a", 0, 0, 0], ["Y", "1b", 0, 0, 0.5], ["Y", "2g", 0, 0, 0.2508], ["Ag", "2h", 0.5, 0.5, 0.1275], ["Ag", "2h", 0.5, 0.5, 0.3754]], "relaxed_in": "r²SCAN", "starting_structure": "a guess, made by putting other elements into another crystal's structure, and relaxing or resizing it with learned potentials"}, "values": {"filled_shells": {"Gd 5d": {"electrons_per_atom": 2.2, "centre_eV": -1.91, "lower_mark_eV": -5.3, "upper_mark_eV": -0.3}, "Gd 4f": {"electrons_per_atom": 7.0, "centre_eV": -5.9, "lower_mark_eV": -6.0, "upper_mark_eV": -5.7}, "Y 4d": {"electrons_per_atom": 2.1, "centre_eV": -1.9, "lower_mark_eV": -5.3, "upper_mark_eV": -0.3}, "Ag 4d": {"electrons_per_atom": 9.7, "centre_eV": -5.21, "lower_mark_eV": -5.6, "upper_mark_eV": -4.7}}, "states_at_the_fermi_level_per_eV_per_atom": 0.56, "mean_states_per_eV_per_atom_in_ranges_from_the_fermi_level": {"−1.5 to 0 eV": 0.59, "−0.3 to 0 eV": 0.59, "0 to 0.3 eV": 0.56, "0 to 1.5 eV": 1.36}, "shares_at_the_fermi_level_percent": {"Y 4d": 53, "Gd 5d": 15, "Ag 4d": 5, "Gd 4f": 1, "the rest": 27}, "states_at_the_fermi_level_per_eV_per_atom_of_its_element": {"Gd 5d": 0.67, "Gd 4f": 0.043, "Y 4d": 0.79, "Ag 4d": 0.054}}, "ground_state": {"method": "r²SCAN", "program": "our DFT code", "energy_above_hull_meV_per_atom": 1, "magnetic_order": "antiferromagnetic"}, "notes_on_the_results": {"notes": ["Within 1.5 eV of the Fermi level the density of states, per eV and atom and averaged over about 0.1 eV, is highest (3.46) at +1.25 eV. It stays above half of that from +1.12 to +1.43 eV. Within 1.5 eV of the Fermi level it is lowest (0.24) at the lower end of that range."]}, "run_times": {"this_property": ["Our DFT code, r²SCAN single point with density of states (16 atoms, 7×7×7 k-mesh, 13×13×13 k-mesh for the density of states, spin-polarised): 55 s on 16 vCPUs (AMD EPYC)."]}}